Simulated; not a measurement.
{"material": "amorphous Si₄₉Al₂₇Sc₁₅Ti₉ oxide", "family": "silicate, aluminate and oxynitride glasses", "design": {"Al": 27, "Mg": 0, "Sr": 0, "La": 0, "Y": 0, "Sc": 15, "Ta": 0, "Ti": 9, "nitrogen": 0}, "nominal_atomic_percent": {"Si": 17.56, "Al": 9.68, "Sc": 5.38, "Ti": 3.23, "O": 64.16}, "method": "One small cell of this glass, which a learned potential quenched from the melt. r²SCAN in the DFT code relaxed the atoms without spin, in a cell whose volume the potential had set, and HSE06 was run on the result. A gap lies between a cell's highest filled and lowest empty levels at Γ, so tail and defect states count. The formation energy is from the elements' crystals and O₂ and N₂ molecules, with no correction. The quench is many orders of magnitude faster than any real melt's, and the glass has no hydrogen or pores, so a deposited film may be denser or lighter. This composition may crystallise or unmix when it is really melted.", "check_against_measurements": "None of these values has been checked against measurements.", "atoms_in_the_cell": {"Al": 7, "O": 52, "Sc": 5, "Si": 14, "Ti": 3}, "shows_crystalline_order": false, "formation_energy_ev_per_atom": -3.086, "r2scan_gap_ev": 2.969, "hse06_gap_ev": 4.317, "relaxation": {"converged": true, "steps": 9, "energy_change_ev": -0.184, "largest_force_left_ev_per_angstrom": 0.074}, "structure_from_the_learned_potential": {"cubic_cell_side_angstrom": 10.374, "positions_angstrom": {"Al": [[0.084, 8.353, 7.465], [4.036, 5.902, 9.679], [8.027, 3.699, 6.47], [5.99, 0.314, 5.825], [9.927, 5.537, 4.845], [1.476, 1.53, 1.89], [6.673, 0.077, 0.155]], "O": [[7.313, 6.737, 6.768], [3.289, 1.466, 8.558], [0.98, 5.201, 5.871], [7.811, 0.149, 9.21], [6.876, 8.683, 0.652], [10.192, 1.088, 2.256], [0.658, 8.6, 9.097], [3.273, 9.591, 4.436], [1.698, 3.182, 1.399], [5.312, 4.852, 2.373], [6.96, 0.939, 1.642], [5.326, 6.584, 0.227], [8.352, 4.735, 5.087], [2.942, 4.476, 3.523], [2.61, 6.808, 9.285], [6.318, 3.457, 6.765], [3.212, 4.747, 0.405], [8.261, 5.82, 1.904], [2.292, 1.576, 3.488], [8.481, 4.655, 7.948], [1.703, 1.738, 6.439], [4.831, 5.369, 8.164], [3.364, 7.448, 5.958], [10.057, 0.864, 4.929], [1.318, 3.876, 9.091], [0.845, 9.469, 3.281], [7.369, 0.89, 6.701], [5.057, 0.514, 10.174], [10.133, 7.419, 2.111], [4.664, 2.134, 2.584], [3.127, 9.336, 9.384], [1.995, 8.168, 1.137], [3.611, 3.481, 6.776], [9.474, 7.235, 5.032], [7.093, 2.999, 3.377], [5.863, 0.7, 4.098], [2.505, 0.801, 0.695], [0.043, 5.067, 3.257], [9.711, 2.986, 6.535], [1.163, 8.819, 6.149], [4.276, 1.079, 6.057], [1.983, 7.374, 3.84], [8.597, 9.496, 3.532], [9.898, 0.726, 7.612], [7.752, 6.809, 9.429], [8.776, 8.983, 7.089], [9.873, 6.653, 7.751], [7.044, 7.206, 3.89], [6.149, 8.94, 5.856], [0.405, 5.332, 0.647], [5.674, 8.198, 8.577], [4.916, 5.428, 5.631]], "Sc": [[7.97, 7.98, 2.298], [2.838, 5.579, 5.098], [5.24, 7.348, 6.838], [0.26, 4.629, 7.65], [7.009, 4.998, 3.411]], "Si": [[8.287, 6.282, 8.006], [6.293, 1.738, 2.843], [6.352, 7.574, 9.882], [2.039, 8.224, 9.825], [1.212, 8.102, 2.538], [3.196, 1.909, 7.035], [1.603, 4.274, 0.236], [2.356, 8.445, 5.153], [9.889, 5.755, 1.929], [5.009, 4.369, 6.867], [0.087, 1.543, 6.324], [9.916, 0.103, 3.496], [8.372, 0.101, 7.72], [3.497, 0.458, 9.863]], "Ti": [[7.881, 7.997, 5.355], [3.861, 3.903, 2.167], [3.775, 0.911, 4.074]]}}, "structure_relaxed_by_dft": {"cubic_cell_side_angstrom": 10.374, "positions_angstrom": {"Al": [[0.081, 8.369, 7.47], [4.046, 5.876, 9.702], [8.028, 3.708, 6.455], [5.983, 0.315, 5.836], [9.959, 5.51, 4.824], [1.394, 1.541, 1.869], [6.668, 0.084, 0.174]], "O": [[7.316, 6.766, 6.714], [3.28, 1.455, 8.594], [1.006, 5.205, 5.87], [7.794, 0.148, 9.213], [6.879, 8.671, 0.627], [10.115, 1.089, 2.299], [0.668, 8.591, 9.096], [3.263, 9.592, 4.411], [1.537, 3.182, 1.364], [5.34, 4.807, 2.396], [6.983, 0.891, 1.685], [5.324, 6.597, 0.238], [8.376, 4.726, 5.059], [2.976, 4.418, 3.559], [2.635, 6.801, 9.292], [6.325, 3.469, 6.735], [3.211, 4.712, 0.433], [8.284, 5.835, 1.861], [2.283, 1.551, 3.456], [8.481, 4.679, 7.908], [1.695, 1.755, 6.475], [4.868, 5.323, 8.218], [3.364, 7.45, 5.925], [10.054, 0.845, 4.974], [1.336, 3.937, 9.058], [0.833, 9.479, 3.286], [7.381, 0.889, 6.693], [5.043, 0.532, 10.233], [10.116, 7.446, 2.121], [4.669, 2.134, 2.587], [3.144, 9.328, 9.406], [1.987, 8.166, 1.129], [3.621, 3.467, 6.83], [9.477, 7.203, 5.056], [7.118, 2.978, 3.366], [5.846, 0.725, 4.122], [2.473, 0.786, 0.73], [0.064, 5.092, 3.22], [9.711, 2.994, 6.531], [1.174, 8.809, 6.149], [4.25, 1.076, 6.069], [1.97, 7.38, 3.821], [8.598, 9.453, 3.63], [9.894, 0.74, 7.653], [7.726, 6.811, 9.374], [8.778, 9.001, 7.076], [9.869, 6.659, 7.723], [7.09, 7.206, 3.843], [6.142, 8.947, 5.827], [0.423, 5.401, 0.605], [5.65, 8.189, 8.55], [4.871, 5.421, 5.68]], "Sc": [[7.978, 7.988, 2.278], [2.87, 5.568, 5.092], [5.269, 7.392, 6.801], [0.238, 4.649, 7.648], [7.089, 4.949, 3.364]], "Si": [[8.281, 6.305, 7.958], [6.292, 1.717, 2.855], [6.34, 7.569, 9.858], [2.053, 8.214, 9.815], [1.202, 8.12, 2.524], [3.194, 1.905, 7.077], [1.589, 4.287, 0.226], [2.354, 8.441, 5.133], [9.913, 5.784, 1.898], [5.012, 4.363, 6.91], [0.085, 1.547, 6.366], [9.909, 0.093, 3.539], [8.368, 0.107, 7.731], [3.488, 0.45, 9.903]], "Ti": [[7.937, 8.037, 5.294], [3.896, 3.9, 2.179], [3.754, 0.922, 4.071]]}}, "run_times": ["a learned potential's quench at 7 K/ps in LAMMPS, 4 melts to a run, 4 runs (399 atoms): 4,078 to 4,171 s each on 4 vCPUs (AMD EPYC).", "a learned potential's quench of 6 small cells in LAMMPS (81 atoms): 229 s on 4 vCPUs (AMD EPYC).", "r²SCAN relaxation, 6 runs (78 to 81 atoms): 36 to 77 s each on 16 vCPUs (AMD EPYC).", "r²SCAN single point, 6 runs (78 to 81 atoms): 7 to 11 s each on 16 vCPUs (AMD EPYC).", "HSE06 single point, 6 runs (78 to 81 atoms): 12 to 21 s each on 16 vCPUs (AMD EPYC)."]}